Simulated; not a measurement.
{"material": "Fm-3m Rb₂Se(111) on P4₂/mnm MnF₂(101)", "family": "junctions of semiconductors and insulators", "design": {"substrate": "MnF2", "film": "Rb2Se", "fit": 1}, "method": "One abrupt interface between two stoichiometric slabs in vacuum, at 0 K, with the film strained to the substrate. Indices are on the axes of each space group's standard setting. Each crystal was relaxed beforehand in r²SCAN+rVV10 in VASP. The learned potential PET-MAD ranked its faces and endings, and with D3 chose the arrangement, and but for magnetic metals and some other magnets set the film's thinning and inner displacements and each slab's far face, which DFT holds as they are. r²SCAN+rVV10 in our DFT code (PAW, 480 eV, dipole correction) relaxed up to 6 Å on each side of the interface, and the same atoms of each slab alone, for up to three pairs of endings. The values are those of the pair with the highest work of separation less the cost of its two cuts, which is the potential's less what the bare slabs gain in DFT. Band edges are those of the unstrained bulk crystals in HSE06, plus any spin–orbit shift from r²SCAN in VASP, lined up by the atoms' potentials in each slab's middle, and followed to the interface along any field there.", "check_against_measurements": {"summary": "The valence offsets were compared with published measurements on 103 pairs, whatever face was measured, and the conduction offsets on 40, many of them derived from measured gaps. They were 0.91 and 0.93 eV off (root mean square). Half of the valence offsets were within 0.38 eV, but 19 missed by over 1 eV, and the worst by 3.9 eV. Sorted afterwards, those with a face that is said to be made neutral by a partly filled plane, or with a warning of a field, did no better than predicting no change, and those with a gap of over 6 eV were about 1.2 eV off. The work and the dipole are unchecked. About a fifth of the library was added after this comparison: most of its magnets, ordered alloys and semimetals, every crystal of over 24 atoms, and those with Pr, Nd or a noble gas.", "properties": {"valence offset": {"bar": "missed, with a mean error in a change of 0.92 eV, against a bar of 0.35 and 1.76 for predicting no change", "least_change_taken_as_resolved": "0.95 eV"}, "conduction offset": {"bar": "missed, with a mean error in a change of 0.70 eV, against a bar of 0.35 and 1.42 for predicting no change", "least_change_taken_as_resolved": "0.95 eV"}}}, "known_limit": "Our DFT code often warns that a k-mesh, which is shifted off Γ, lacks the crystal's symmetry. For 107 bulk crystals with that warning, the HSE06 gaps were within 0.1 eV of VASP's. Its effect on the slabs is untested.", "warnings": ["HSE06 can miss a magnet's gap by over 1 eV. It makes those of iron(III)'s and chromium(III)'s oxides too wide, and those of manganese(II)'s compounds too narrow.", "Nothing tests how far the two crystals would react in time, or whether this interface could be grown. Other faces, endings or oxygen contents can give very different values."], "substrate": {"formula": "MnF2", "space_group": "P4_2/mnm", "lattice_lengths_A": [4.835, 4.835, 3.29], "face": "(101)", "cells_in_the_ending": 1, "outer_planes_before_relaxing": "F₂, Mn₂ at 0.8 Å, F₂ at 1.7 Å, F₂ at 2.7 Å", "on_the_relaxed_bare_face": "each element's outermost atom lies at a depth of 0.0 Å for F and 0.8 Å for Mn", "space_group_note": "The group is that without the spins. The cell was relaxed in a magnetic order of lower symmetry.", "hse06_gap_eV": 4.82, "r2scan_rvv10_gap_without_spin_orbit_coupling_eV": 2.88, "spin_orbit_coupling_included": false, "bare_ionisation_energy_eV": 7.04, "bare_electron_affinity_eV": 2.23}, "film": {"formula": "Rb2Se", "space_group": "Fm-3m", "lattice_lengths_A": [7.993, 7.993, 7.993], "face": "(111)", "cells_in_the_ending": 1, "outer_planes_before_relaxing": "Rb, Se at 1.2 Å, Rb at 2.3 Å", "on_the_relaxed_bare_face": "each element's outermost atom lies at a depth of 0.0 Å for Rb and 1.2 Å for Se", "note": "The lattice lengths are the unstrained crystal's, and the bare levels the strained film's.", "hse06_gap_eV": 2.63, "r2scan_rvv10_gap_without_spin_orbit_coupling_eV": 2.12, "spin_orbit_coupling_included": true, "bare_ionisation_energy_eV": 3.42, "bare_electron_affinity_eV": 0.79}, "fit": "2 cells of Rb₂Se(111) on 2 of MnF₂(101), with [10-1] along [10-1], in 56.6 Å² and 108 atoms; the film is strained by +3.5% and −1.2% in the plane and −1.0% along its normal", "values": {"valence_offset_eV": 1.07, "conduction_offset_eV": -1.12, "work_of_separation_J_per_m2": 0.41, "shortest_distance_across_A": 2.64, "interface_dipole_eV": -2.56, "alignment": "straddling (type I), with the lower conduction edge in Rb₂Se and the higher valence edge in Rb₂Se"}, "standard_errors": {}, "definitions": {"valence_offset_eV": "The film's valence edge less the substrate's.", "conduction_offset_eV": "The film's conduction edge less the substrate's.", "work_of_separation_J_per_m2": "The energy to part the interface into two relaxed slabs, with the film still strained.", "shortest_distance_across_A": "The shortest distance between an atom of the substrate and one of the film.", "interface_dipole_eV": "How far joining raises the film's levels against the substrate's, from where a common vacuum level puts them."}, "search": ["the learned potential PET-MAD, with D3's dispersion, relaxed 32 placings, and has a work of separation of 0.56 J/m² for this one", "MnF₂ ends, before relaxing and in one cell of its face, in F₂, Mn₂ at 0.8 Å, F₂ at 1.7 Å, F₂ at 2.7 Å", "Rb₂Se ends, before relaxing and in one cell of its face, in Rb, Se at 1.2 Å, Rb at 2.3 Å", "the potential has no spin, and was given Zn in place of Mn", "in the search, magnetic MnF₂ kept its bulk's structure throughout"], "other_endings": [], "bonding": "shortest distance across 2.64 Å (Rb–F, the film's atom first); contacts within 1.17 times their covalent radii and 0.7 Å of both atoms' shortest: Rb–F 7.1 per nm² at 2.64–2.75 Å, Se–Mn 1.8 per nm² at 2.85 Å, Rb–Mn 1.8 per nm² at 3.22 Å", "magnetism": ["bulk MnF₂ is antiferromagnetic, with 4.6 µB on Mn, which came lowest from 7 collinear starts in VASP's r²SCAN before it was relaxed, by 15 meV for each magnetic atom; longer and non-collinear orders weren't tried, and the real crystal's may differ", "in our DFT code's spheres, which differ from VASP's, its magnetic atoms nearest the interface have 4.1 µB on Mn, against 4.1 µB on Mn at the bare face; inside the slab they have 4.2 µB on Mn", "MnF₂'s cells are counted as magnetic ones, and its slab's moments needn't cancel", "with spins started as in the bulk, the joined cell has 0.0 µB, and its parts 0.0"], "moments_of_the_structures_atoms_bohr_magnetons": [0.0, -0.0, 4.17, -4.17, -0.03, 0.03, -0.03, 0.03, 4.2, -4.2, -0.03, 0.03, -0.03, 0.03, 4.2, -4.2, -0.03, 0.03, -0.03, 0.03, 4.2, -4.2, -0.03, 0.03, -0.03, 0.03, 4.2, -4.2, -0.02, 0.03, -0.02, 0.03, 4.17, -4.17, -0.01, 0.03, -0.01, 0.03, 4.09, -4.14, 0.0, 0.01, 0.0, -0.0, 4.17, -4.17, -0.03, 0.03, -0.03, 0.03, 4.2, -4.2, -0.03, 0.03, -0.03, 0.03, 4.2, -4.2, -0.03, 0.03, -0.03, 0.03, 4.2, -4.2, -0.03, 0.03, -0.03, 0.03, 4.2, -4.2, -0.03, 0.03, -0.04, 0.02, 4.16, -4.18, -0.05, 0.04, -0.03, 0.02, 4.1, -4.07, -0.01, 0.0, 0.0, 0.0, 0.0, -0.0, 0.0, -0.0, 0.0, -0.0, -0.0, -0.0, -0.01, 0.0, -0.0, 0.0, -0.0, -0.0, 0.0, -0.0, -0.0, -0.0, 0.0, -0.0, 0.01, -0.0], "structure": {"cell_A": [[0.0, 5.848, 0.0], [-9.671, 0.0, 0.0], [0.0, 0.0, 50.4]], "symbols": "F F Mn Mn F F F F Mn Mn F F F F Mn Mn F F F F Mn Mn F F F F Mn Mn F F F F Mn Mn F F F F Mn Mn F F F F Mn Mn F F F F Mn Mn F F F F Mn Mn F F F F Mn Mn F F F F Mn Mn F F F F Mn Mn F F F F Mn Mn F F Rb Se Rb Rb Se Rb Rb Se Rb Rb Se Rb Rb Se Rb Rb Se Rb Rb Se Rb Rb Se Rb", "substrate_atoms": 84, "positions_from_the_learned_potential_A": [[-3.37, 4.04, 7.19], [-3.89, 1.11, 7.19], [-0.0, 5.25, 8.02], [-2.42, 2.33, 8.02], [-1.47, 0.62, 8.84], [-0.95, 3.55, 8.84], [-3.37, 2.19, 9.91], [-3.89, 5.11, 9.91], [-0.0, 3.4, 10.74], [-2.42, 0.48, 10.74], [-1.47, 4.62, 11.56], [-0.95, 1.69, 11.56], [-3.37, 0.34, 12.63], [-3.89, 3.26, 12.63], [0.0, 1.55, 13.46], [-2.42, 4.48, 13.46], [-1.47, 2.77, 14.28], [-0.95, 5.69, 14.28], [-3.37, 4.34, 15.35], [-3.89, 1.41, 15.35], [0.0, 5.55, 16.18], [-2.42, 2.63, 16.18], [-1.47, 0.92, 17.0], [-0.95, 3.84, 17.0], [-3.37, 2.49, 18.07], [-3.89, 5.41, 18.07], [0.0, 3.7, 18.9], [-2.42, 0.78, 18.9], [-1.47, 4.92, 19.72], [-0.95, 1.99, 19.72], [-3.37, 0.64, 20.79], [-3.89, 3.56, 20.79], [0.0, 1.85, 21.62], [-2.42, 4.77, 21.62], [-1.47, 3.07, 22.44], [-0.95, 0.14, 22.44], [-3.37, 4.63, 23.51], [-3.89, 1.71, 23.51], [-4.84, -0.0, 24.34], [-2.42, 2.92, 24.34], [-1.47, 1.22, 25.16], [-0.95, 4.14, 25.16], [-8.2, 4.04, 7.19], [-8.72, 1.11, 7.19], [-4.84, 5.25, 8.02], [-7.25, 2.33, 8.02], [-6.31, 0.62, 8.84], [-5.78, 3.55, 8.84], [-8.2, 2.19, 9.91], [-8.72, 5.11, 9.91], [-4.84, 3.4, 10.74], [-7.25, 0.48, 10.74], [-6.31, 4.62, 11.56], [-5.78, 1.69, 11.56], [-8.2, 0.34, 12.63], [-8.72, 3.26, 12.63], [-4.84, 1.55, 13.46], [-7.25, 4.48, 13.46], [-6.31, 2.77, 14.28], [-5.78, 5.69, 14.28], [-8.2, 4.34, 15.35], [-8.72, 1.41, 15.35], [-4.84, 5.55, 16.18], [-7.25, 2.63, 16.18], [-6.31, 0.92, 17.0], [-5.78, 3.84, 17.0], [-8.2, 2.49, 18.07], [-8.72, 5.41, 18.07], [-4.84, 3.7, 18.9], [-7.25, 0.78, 18.9], [-6.31, 4.92, 19.72], [-5.78, 1.99, 19.72], [-8.2, 0.64, 20.79], [-8.72, 3.56, 20.79], [-4.84, 1.85, 21.62], [-7.25, 4.77, 21.62], [-6.31, 3.07, 22.44], [-5.78, 0.14, 22.44], [-8.2, 4.63, 23.51], [-8.72, 1.71, 23.51], [0.0, 0.0, 24.34], [-7.25, 2.92, 24.34], [-6.31, 1.22, 25.16], [-5.78, 4.14, 25.16], [-0.26, 2.6, 43.21], [-3.49, 2.6, 42.06], [-1.9, 5.52, 40.88], [-3.43, 2.59, 38.57], [-1.84, 5.52, 37.45], [-0.26, 2.59, 36.32], [-1.82, 5.52, 34.01], [-0.23, 2.6, 32.88], [-3.48, 2.59, 31.75], [-0.18, 2.59, 29.31], [-3.42, 2.57, 28.37], [-1.85, 5.5, 27.36], [-5.09, 5.52, 43.21], [-8.32, 5.52, 42.06], [-6.74, 2.6, 40.88], [-8.27, 5.52, 38.57], [-6.68, 2.6, 37.45], [-5.09, 5.52, 36.32], [-6.66, 2.59, 34.01], [-5.07, 5.52, 32.88], [-8.32, 5.52, 31.75], [-5.01, 5.51, 29.37], [-8.27, 5.53, 28.37], [-6.56, 2.64, 27.47]], "relaxed_positions_A": [[-3.37, 4.04, 7.19], [-3.89, 1.11, 7.19], [0.0, 5.25, 8.02], [-2.42, 2.33, 8.02], [-1.47, 0.62, 8.84], [-0.95, 3.55, 8.84], [-3.37, 2.19, 9.91], [-3.89, 5.11, 9.91], [0.0, 3.4, 10.74], [-2.42, 0.48, 10.74], [-1.47, 4.62, 11.56], [-0.95, 1.69, 11.56], [-3.37, 0.34, 12.63], [-3.89, 3.26, 12.63], [0.0, 1.55, 13.46], [-2.42, 4.48, 13.46], [-1.47, 2.77, 14.28], [-0.95, 5.69, 14.28], [-3.37, 4.34, 15.35], [-3.89, 1.41, 15.35], [0.0, 5.55, 16.18], [-2.42, 2.63, 16.18], [-1.47, 0.92, 17.0], [-0.95, 3.84, 17.0], [-3.37, 2.49, 18.07], [-3.89, 5.41, 18.07], [0.0, 3.7, 18.9], [-2.42, 0.78, 18.9], [-1.47, 4.92, 19.72], [-0.95, 1.99, 19.72], [-3.3, 0.6, 20.85], [-3.84, 3.57, 20.77], [-0.11, 1.87, 21.65], [-2.39, 4.7, 21.72], [-1.59, 2.97, 22.55], [-0.86, 0.04, 22.4], [-3.39, 4.62, 23.69], [-3.94, 1.7, 23.65], [-4.98, -0.05, 24.27], [-2.53, 2.88, 24.79], [-1.31, 1.25, 25.02], [-0.95, 4.19, 25.1], [-8.2, 4.04, 7.19], [-8.72, 1.11, 7.19], [-4.84, 5.25, 8.02], [-7.25, 2.33, 8.02], [-6.31, 0.62, 8.84], [-5.78, 3.55, 8.84], [-8.2, 2.19, 9.91], [-8.72, 5.11, 9.91], [-4.84, 3.4, 10.74], [-7.25, 0.48, 10.74], [-6.31, 4.62, 11.56], [-5.78, 1.69, 11.56], [-8.2, 0.34, 12.63], [-8.72, 3.26, 12.63], [-4.84, 1.55, 13.46], [-7.25, 4.48, 13.46], [-6.31, 2.77, 14.28], [-5.78, 5.69, 14.28], [-8.2, 4.34, 15.35], [-8.72, 1.41, 15.35], [-4.84, 5.55, 16.18], [-7.25, 2.63, 16.18], [-6.31, 0.92, 17.0], [-5.78, 3.84, 17.0], [-8.2, 2.49, 18.07], [-8.72, 5.41, 18.07], [-4.84, 3.7, 18.9], [-7.25, 0.78, 18.9], [-6.31, 4.92, 19.72], [-5.78, 1.99, 19.72], [-8.25, 0.7, 20.77], [-8.79, 3.58, 20.84], [-4.7, 1.86, 21.62], [-7.32, 4.85, 21.55], [-6.22, 3.14, 22.23], [-5.8, 0.19, 22.36], [-8.16, 4.59, 23.5], [-8.67, 1.66, 23.48], [0.02, -0.07, 24.3], [-7.11, 2.84, 24.03], [-6.34, 1.26, 25.01], [-5.9, 4.16, 25.01], [-0.25, 2.71, 42.76], [-3.49, 2.71, 41.6], [-1.9, 5.63, 40.42], [-3.43, 2.7, 38.12], [-1.84, 5.63, 36.99], [-0.26, 2.7, 35.87], [-1.82, 5.63, 33.55], [-0.23, 2.7, 32.42], [-3.48, 2.7, 31.3], [-0.21, 2.73, 28.93], [-3.4, 2.76, 27.5], [-1.8, 5.67, 27.19], [-5.09, 5.63, 42.76], [-8.32, 5.63, 41.6], [-6.73, 2.71, 40.42], [-8.27, 5.63, 38.12], [-6.68, 2.7, 36.99], [-5.09, 5.63, 35.87], [-6.65, 2.7, 33.55], [-5.06, 5.63, 32.42], [-8.32, 5.63, 31.3], [-5.03, 5.65, 28.87], [-8.28, 5.66, 28.06], [-6.7, 2.74, 27.23]], "largest_force_eV_per_A": 0.068}, "run_times": ["structure search with the learned potential PET-MAD and D3 (108 atoms): 145 s on 16 vCPUs (AMD EPYC).", "r²SCAN+rVV10 potentials and edges of a bulk crystal in our DFT code, 2 runs (3 to 6 atoms): 5 to 6 s each on 16 vCPUs (AMD EPYC).", "HSE06 band edges of a bulk crystal in our DFT code, 2 runs (3 to 6 atoms): 5 to 20 s each on 16 vCPUs (AMD EPYC, Intel Xeon).", "r²SCAN+rVV10 relaxation of a slab in our DFT code, 4 runs (24 to 108 atoms): 36 to 2,100 s each on 16 vCPUs (AMD EPYC, Intel Xeon).", "r²SCAN+rVV10 single point of a slab in our DFT code, 3 runs (24 to 108 atoms): 25 to 225 s each on 16 vCPUs (AMD EPYC, Intel Xeon)."]}